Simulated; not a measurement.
{"material": "I4/mcm V₅Si₃(100) on P4/nmm LaSF(001)", "family": "metals on semiconductors and insulators", "design": {"substrate": "LaSF", "film": "V5Si3", "fit": 1}, "method": "One abrupt interface between two stoichiometric slabs in vacuum, at 0 K, with the film strained to the substrate. Indices are on the axes of each space group's standard setting. Each crystal was relaxed beforehand in r²SCAN+rVV10 in VASP. The learned potential PET-MAD ranked its faces and endings, and with D3 chose the arrangement, and but for magnetic metals and some other magnets set the film's thinning and inner displacements and each slab's far face, which DFT holds as they are. r²SCAN+rVV10 in our DFT code (PAW, 480 eV, dipole correction) relaxed up to 6 Å on each side of the interface, and the same atoms of each slab alone, for up to three pairs of endings. The values are those of the pair with the highest work of separation less the cost of its two cuts, which is the potential's less what the bare slabs gain in DFT. Band edges are those of the unstrained bulk crystals in HSE06, plus any spin–orbit shift from r²SCAN in VASP, lined up by the atoms' potentials in each slab's middle, and followed to the interface along any field there.", "check_against_measurements": {"summary": "The barriers were compared with published measurements on 249 pairs, whatever face was measured and with a pair's two barriers related by its measured gap, and were 0.45 eV off for electrons and 0.53 for holes (root mean square), with the largest misses on wide gaps. Their differences between two substrates under one metal beat predicting none, though for electrons only narrowly without the gaps of over 5 eV, but those between two metals on one substrate didn't: they were 0.44 eV off against 0.38, though 70% of those measured at 0.2 eV or more had the right sign. The works were compared with those of 62 pairs, mostly from liquid drops on ceramics or glass and then raised by 28% (the median by which the solid metals' calculated surface energies exceed their liquids' measured surface tensions), and were 0.76 J/m² too high on average, most of all on nitrides, SiC and diamond, and their differences were worse than predicting none (1.04 against 0.54 J/m²). The dipole is unchecked. Where two metals' barriers were calculated to differ by 0.65 eV or more, the measured difference was typically a third of that, so a ranking of metals is the calculation's, and may not hold in real contacts. The 25 electron barriers that were calculated at 0.6 eV or less, with 1.5 eV or more for holes, were 0.5 eV too low on average. About a fifth of the library was added after this comparison: most of its magnets, ordered alloys and semimetals, every crystal of over 24 atoms, and those with Pr, Nd or a noble gas. Eleven electron barriers with those metals, seven of them Cr's, were then 0.77 eV off, or 0.43 without Cr on BN, which was 2.2 eV too low. Three more were stopped unfinished.", "properties": {"electron barrier": {"bar": "missed, with an error in a change of substrate of 0.63 eV, against a bar of 0.40 and 1.31 for predicting no change", "least_change_taken_as_resolved": "0.65 eV"}, "hole barrier": {"bar": "missed, with an error in a change of substrate of 0.80 eV, against a bar of 0.40 and 1.71 for predicting no change", "least_change_taken_as_resolved": "0.8 eV"}}, "failed": {"a barrier's change between two metals on one substrate": "an error of 0.44 eV, against a bar of 0.40 and 0.38 for predicting no change", "work of separation": "an error in a change of 1.04 J/m², against a bar of 0.45 and 0.54 for predicting no change"}}, "known_limit": "Against measurements of liquid metals on crystals with a gap, this method's works of separation did worse than predicting no change. They are those of ideal, clean faces, and can be many times the measured ones, above all on diamond, SiC and nitrides.", "warnings": ["Nothing tests how far the two crystals would react in time, or whether this interface could be grown. Other faces, endings or oxygen contents can give very different values."], "caution": "Some of these results are doubtful; see the notes after them.", "substrate": {"formula": "LaSF", "space_group": "P4/nmm", "lattice_lengths_A": [4.039, 4.039, 6.932], "face": "(001)", "cells_in_the_ending": 1, "outer_planes_before_relaxing": "S, La at 0.8 Å, F₂ at 2.4 Å", "on_the_relaxed_bare_face": "each element's outermost atom lies at a depth of 0.0 Å for S, 0.9 Å for La and 2.5 Å for F", "hse06_gap_eV": 2.35, "r2scan_rvv10_gap_without_spin_orbit_coupling_eV": 1.82, "spin_orbit_coupling_included": true, "bare_ionisation_energy_eV": 7.01, "bare_electron_affinity_eV": 4.66}, "film": {"formula": "V5Si3", "space_group": "I4/mcm", "lattice_lengths_A": [9.34, 9.34, 4.69], "face": "(100)", "cells_in_the_ending": 1, "outer_planes_before_relaxing": "V₂, V₂ at 0.5 Å, Si₂ at 1.0 Å, V₂ at 1.9 Å", "on_the_relaxed_bare_face": "each element's outermost atom lies at a depth of 0.0 Å for V and 0.8 Å for Si", "note": "The lattice lengths are the unstrained crystal's, and the bare levels the strained film's.", "bare_work_function_eV": 3.84}, "fit": "2 cells of V₅Si₃(100) on 5 of LaSF(001), with [001] along [120], in 81.6 Å² and 186 atoms; the film is strained by −3.3% and −3.7% in the plane and +2.0% along its normal", "values": {"electron_barrier_eV": -0.22, "hole_barrier_eV": 2.57, "work_of_separation_J_per_m2": 1.97, "shortest_distance_across_A": 2.28, "interface_dipole_eV": -0.6}, "standard_errors": {"electron_barrier_eV": 0.22, "hole_barrier_eV": 0.22, "interface_dipole_eV": 0.22}, "definitions": {"electron_barrier_eV": "The substrate's conduction edge less the Fermi level.", "hole_barrier_eV": "The Fermi level less the substrate's valence edge.", "work_of_separation_J_per_m2": "The energy to part the interface into two relaxed slabs, with the film still strained.", "shortest_distance_across_A": "The shortest distance between an atom of the substrate and one of the film.", "interface_dipole_eV": "How far joining raises the film's levels against the substrate's, from where a common vacuum level puts them.", "standard_errors": "Rough allowances for tied endings, a field in a slab, charge in r²SCAN's bands or a semimetal's gap on the k-mesh. They aren't statistical, and leave out the method's own error."}, "search": ["the learned potential PET-MAD, with D3's dispersion, relaxed 30 placings of 3 pairs of endings, and has a work of separation of 2.33 J/m² for this one", "LaSF ends, before relaxing and in one cell of its face, in S, La at 0.8 Å, F₂ at 2.4 Å", "V₅Si₃ ends, before relaxing and in one cell of its face, in V₂, V₂ at 0.5 Å, Si₂ at 1.0 Å, V₂ at 1.9 Å"], "other_endings": ["in the same DFT with V₅Si₃ ending in V₂, Si₂ at 1.0 Å, V₂ at 1.9 Å, V₂Si₂ at 2.6 Å, which ranks 0.46 J/m² behind: electron barrier −0.07 eV, hole barrier 2.42 eV, dipole −1.00 eV and work of separation 1.38 J/m², with a bare work function of 3.59 eV for V₅Si₃ and V–S nearest across (its joined cell's furthest atom, of S, moved 0.34 Å; less sure, for charge in r²SCAN's own bands and a negative barrier)", "in the same DFT with V₅Si₃ ending in Si₂, V₂ at 0.9 Å, V₂Si₂ at 1.6 Å, V₂ at 2.2 Å, which ranks 1.04 J/m² behind: electron barrier −0.01 eV, hole barrier 2.36 eV, dipole +0.41 eV and work of separation 0.96 J/m², with a bare work function of 5.05 eV for V₅Si₃ and Si–S nearest across (its joined cell's furthest atom, of S, moved 0.46 Å; less sure, for charge in r²SCAN's own bands and a negative barrier)"], "bonding": "shortest distance across 2.28 Å (V–S, the film's atom first); contacts within 1.17 times their covalent radii and 0.7 Å of both atoms' shortest: V–S 18.4 per nm² at 2.28–2.71 Å, V–La 2.5 per nm² at 3.15–3.21 Å, Si–La 2.5 per nm² at 3.42–3.52 Å", "structure": {"cell_A": [[4.039, 8.077, 0.0], [-8.077, 4.039, 0.0], [0.0, 0.0, 48.0]], "symbols": "S La F F La S S La F F La S S La F F La S S La F F La S S La F F La S S La F F La S S La F F La S S La F F La S S La F F La S S La F F La S S La F F La S S La F F La S S La F F La S S La F F La S S La F F La S Si Si V V V V Si Si V V Si Si V V V V Si Si V V V V Si Si V V Si Si V V V V Si Si V V V V Si Si V V Si Si V V V V Si Si V V V V Si Si V V Si Si V V V V Si Si V V V V Si Si V V Si Si V V V V Si Si V V V V Si Si V V Si Si V V V V", "substrate_atoms": 90, "positions_from_the_learned_potential_A": [[-2.02, 4.04, 6.99], [-4.03, 6.05, 7.89], [-4.03, 4.03, 9.5], [-2.02, 6.05, 9.5], [-2.02, 4.04, 11.11], [-4.04, 6.06, 11.93], [-2.02, 4.04, 14.04], [-4.04, 6.06, 14.86], [-4.04, 4.04, 16.45], [-2.02, 6.06, 16.45], [-2.02, 4.04, 18.04], [-4.04, 6.06, 18.86], [-2.02, 4.04, 20.97], [-4.03, 6.08, 21.73], [-3.99, 3.89, 23.37], [-1.92, 6.07, 23.31], [-2.03, 4.09, 24.87], [-4.0, 6.08, 25.35], [-2.02, 8.08, 6.99], [-4.03, 10.09, 7.89], [-4.03, 8.07, 9.5], [-2.02, 10.09, 9.5], [-2.02, 8.08, 11.11], [-4.04, 10.1, 11.93], [-2.02, 8.08, 14.04], [-4.04, 10.1, 14.86], [-4.04, 8.08, 16.45], [-2.02, 10.1, 16.45], [-2.02, 8.08, 18.04], [-4.04, 10.1, 18.86], [-2.02, 8.08, 20.97], [-4.04, 10.1, 21.75], [-4.06, 8.14, 23.3], [-1.88, 10.07, 23.42], [-2.05, 8.07, 24.97], [-3.9, 10.13, 25.62], [-6.06, 4.04, 6.99], [0.0, 2.01, 7.89], [-4.03, 12.11, 9.5], [-6.06, 6.05, 9.5], [-6.06, 4.04, 11.11], [-0.0, 2.02, 11.93], [-6.06, 4.04, 14.04], [-0.0, 2.02, 14.86], [0.0, 0.0, 16.45], [-6.06, 6.06, 16.45], [-6.06, 4.04, 18.04], [-0.0, 2.02, 18.86], [-6.06, 4.04, 20.97], [-0.03, 2.02, 21.72], [-0.03, 0.13, 23.49], [-6.23, 6.1, 23.42], [-6.0, 4.07, 24.77], [-0.73, 2.27, 26.74], [-6.06, 8.08, 6.99], [0.0, 6.05, 7.89], [0.01, 4.03, 9.5], [2.02, 6.05, 9.5], [-6.06, 8.08, 11.11], [0.0, 6.06, 11.93], [2.02, 4.04, 14.04], [0.0, 6.06, 14.86], [-0.0, 4.04, 16.45], [2.02, 6.06, 16.45], [2.02, 4.04, 18.04], [0.0, 6.06, 18.86], [2.02, 4.04, 20.97], [0.02, 6.06, 21.73], [-0.02, 3.98, 23.49], [1.96, 6.06, 23.45], [2.0, 4.04, 24.99], [-0.14, 5.98, 26.0], [2.02, 8.08, 6.99], [0.0, 10.09, 7.89], [0.01, 8.07, 9.5], [-2.02, 2.02, 9.5], [2.02, 8.08, 11.11], [0.0, 10.1, 11.93], [2.02, 8.08, 14.04], [0.0, 10.1, 14.86], [-0.0, 8.08, 16.45], [-2.02, 2.02, 16.45], [2.02, 8.08, 18.04], [0.0, 10.1, 18.86], [2.02, 8.08, 20.97], [0.02, 10.05, 21.71], [0.04, 8.09, 23.53], [-2.04, 1.97, 23.6], [2.0, 7.98, 25.08], [-0.09, 9.68, 26.68], [0.57, 1.66, 41.01], [-1.46, 10.24, 41.01], [-3.88, 3.88, 40.24], [3.0, 8.02, 40.24], [-3.47, 9.98, 39.53], [-6.5, 3.93, 39.54], [0.57, 7.97, 39.72], [-2.46, 1.91, 39.71], [-0.2, 2.04, 38.7], [-0.69, 9.85, 38.71], [-4.66, 4.27, 37.93], [3.78, 7.62, 37.93], [-2.54, 3.21, 37.49], [1.65, 8.68, 37.49], [-2.35, 10.69, 36.88], [-6.61, 5.25, 36.88], [-0.25, 9.64, 36.34], [-0.63, 2.25, 36.34], [3.28, 7.87, 35.49], [-4.17, 4.02, 35.49], [-2.46, 1.91, 34.78], [0.57, 7.97, 34.78], [-6.5, 3.92, 34.78], [-3.47, 9.98, 34.78], [-1.14, 10.08, 34.07], [0.25, 1.81, 34.06], [2.41, 8.3, 33.19], [-3.3, 3.59, 33.19], [-3.56, 11.29, 32.67], [-5.4, 4.64, 32.67], [-1.35, 2.62, 32.18], [0.46, 9.27, 32.19], [0.72, 1.58, 31.62], [-1.61, 10.31, 31.6], [-3.82, 3.84, 30.76], [2.92, 8.07, 30.78], [-3.43, 9.93, 30.03], [-6.52, 3.92, 30.07], [0.57, 7.98, 30.1], [-2.47, 1.92, 30.12], [-0.18, 2.03, 29.22], [-0.71, 9.87, 29.17], [-4.72, 4.29, 28.43], [3.75, 7.57, 28.5], [-2.58, 3.23, 28.07], [1.72, 8.74, 28.09], [-2.33, 10.63, 27.55], [-6.79, 5.29, 27.6], [2.59, 5.7, 41.01], [-3.48, 6.2, 41.01], [-1.86, 7.92, 40.24], [0.98, 3.98, 40.24], [-5.49, 5.95, 39.53], [-4.48, 7.97, 39.54], [-1.45, 3.93, 39.72], [-0.44, 5.95, 39.71], [1.82, 6.08, 38.7], [-2.7, 5.82, 38.71], [-2.64, 8.31, 37.93], [1.76, 3.59, 37.93], [-0.52, 7.25, 37.49], [-0.37, 4.64, 37.49], [-4.37, 6.65, 36.88], [-4.59, 9.28, 36.88], [-2.27, 5.6, 36.34], [1.39, 6.29, 36.34], [1.26, 3.83, 35.49], [-2.15, 8.06, 35.49], [-0.44, 5.95, 34.78], [-1.45, 3.93, 34.78], [-4.48, 7.96, 34.78], [-5.49, 5.94, 34.78], [-3.16, 6.04, 34.07], [2.27, 5.85, 34.06], [0.39, 4.26, 33.19], [-1.28, 7.63, 33.19], [-5.59, 7.26, 32.67], [-3.37, 8.67, 32.67], [0.66, 6.63, 32.14], [-1.55, 5.26, 32.15], [2.77, 5.62, 31.6], [-3.65, 6.28, 31.6], [-1.77, 7.87, 30.75], [0.89, 4.03, 30.75], [-5.53, 5.97, 30.04], [-4.48, 7.96, 30.03], [-1.45, 3.93, 30.09], [-0.45, 5.96, 29.98], [1.88, 6.08, 29.29], [-2.78, 5.79, 29.26], [-2.61, 8.17, 28.4], [1.76, 3.66, 28.4], [-0.38, 7.34, 27.95], [-0.42, 4.58, 27.96], [-4.38, 6.57, 27.54], [-4.59, 9.27, 27.65]], "relaxed_positions_A": [[-2.02, 4.04, 6.99], [-4.03, 6.05, 7.89], [-4.03, 4.03, 9.5], [-2.02, 6.05, 9.5], [-2.02, 4.04, 11.11], [-4.04, 6.06, 11.93], [-2.02, 4.04, 14.04], [-4.04, 6.06, 14.86], [-4.04, 4.04, 16.45], [-2.02, 6.06, 16.45], [-2.02, 4.04, 18.04], [-4.04, 6.06, 18.86], [-2.02, 4.04, 20.97], [-4.03, 6.08, 21.75], [-4.0, 3.87, 23.37], [-1.94, 6.08, 23.28], [-2.03, 4.08, 24.88], [-3.98, 6.05, 25.36], [-2.02, 8.08, 6.99], [-4.03, 10.09, 7.89], [-4.03, 8.07, 9.5], [-2.02, 10.09, 9.5], [-2.02, 8.08, 11.11], [-4.04, 10.1, 11.93], [-2.02, 8.08, 14.04], [-4.04, 10.1, 14.86], [-4.04, 8.08, 16.45], [-2.02, 10.1, 16.45], [-2.02, 8.08, 18.04], [-4.04, 10.1, 18.86], [-2.02, 8.08, 20.97], [-4.05, 10.1, 21.76], [-4.07, 8.13, 23.28], [-1.9, 10.08, 23.41], [-2.07, 8.08, 24.94], [-3.93, 10.13, 25.64], [-6.06, 4.04, 6.99], [0.0, 2.01, 7.89], [-4.03, 12.11, 9.5], [-6.06, 6.05, 9.5], [-6.06, 4.04, 11.11], [0.0, 2.02, 11.93], [-6.06, 4.04, 14.04], [0.0, 2.02, 14.86], [0.0, 0.0, 16.45], [-6.06, 6.06, 16.45], [-6.06, 4.04, 18.04], [0.0, 2.02, 18.86], [-6.06, 4.04, 20.97], [-0.03, 2.03, 21.73], [-0.02, 0.13, 23.47], [-6.25, 6.12, 23.44], [-6.0, 4.08, 24.78], [-0.69, 2.28, 26.67], [-6.06, 8.08, 6.99], [0.0, 6.05, 7.89], [0.01, 4.03, 9.5], [2.02, 6.05, 9.5], [-6.06, 8.08, 11.11], [0.0, 6.06, 11.93], [2.02, 4.04, 14.04], [0.0, 6.06, 14.86], [0.0, 4.04, 16.45], [2.02, 6.06, 16.45], [2.02, 4.04, 18.04], [0.0, 6.06, 18.86], [2.02, 4.04, 20.97], [0.02, 6.06, 21.75], [-0.01, 4.0, 23.48], [1.97, 6.06, 23.42], [2.01, 4.03, 25.04], [-0.15, 6.0, 25.96], [2.02, 8.08, 6.99], [0.0, 10.09, 7.89], [0.01, 8.07, 9.5], [-2.02, 2.02, 9.5], [2.02, 8.08, 11.11], [0.0, 10.1, 11.93], [2.02, 8.08, 14.04], [0.0, 10.1, 14.86], [0.0, 8.08, 16.45], [-2.02, 2.02, 16.45], [2.02, 8.08, 18.04], [0.0, 10.1, 18.86], [2.02, 8.08, 20.97], [0.01, 10.06, 21.72], [0.01, 8.09, 23.5], [-2.05, 1.97, 23.53], [1.98, 8.03, 25.04], [-0.09, 9.68, 26.62], [0.58, 1.65, 41.06], [-1.46, 10.24, 41.06], [-3.87, 3.88, 40.28], [3.0, 8.01, 40.29], [-3.47, 9.98, 39.58], [-6.49, 3.93, 39.58], [0.57, 7.96, 39.77], [-2.46, 1.9, 39.76], [-0.19, 2.04, 38.75], [-0.68, 9.85, 38.75], [-4.66, 4.27, 37.98], [3.78, 7.62, 37.98], [-2.53, 3.21, 37.54], [1.66, 8.68, 37.54], [-2.35, 10.68, 36.93], [-6.6, 5.24, 36.93], [-0.25, 9.63, 36.39], [-0.63, 2.25, 36.39], [3.29, 7.86, 35.54], [-4.16, 4.02, 35.54], [-2.46, 1.9, 34.83], [0.57, 7.96, 34.83], [-6.5, 3.92, 34.83], [-3.47, 9.98, 34.82], [-1.13, 10.08, 34.11], [0.26, 1.81, 34.11], [2.42, 8.3, 33.23], [-3.29, 3.58, 33.23], [-3.56, 11.28, 32.72], [-5.4, 4.63, 32.71], [-1.36, 2.62, 32.19], [0.48, 9.26, 32.19], [0.73, 1.58, 31.65], [-1.6, 10.3, 31.64], [-3.79, 3.83, 30.8], [2.89, 8.07, 30.83], [-3.43, 9.94, 30.06], [-6.5, 3.91, 30.1], [0.57, 7.97, 30.09], [-2.47, 1.92, 30.12], [-0.17, 2.02, 29.28], [-0.71, 9.87, 29.21], [-4.7, 4.26, 28.45], [3.73, 7.59, 28.53], [-2.55, 3.23, 28.08], [1.7, 8.74, 28.1], [-2.36, 10.64, 27.58], [-6.77, 5.28, 27.64], [2.59, 5.69, 41.06], [-3.48, 6.2, 41.06], [-1.85, 7.91, 40.28], [0.98, 3.97, 40.29], [-5.49, 5.94, 39.58], [-4.47, 7.97, 39.58], [-1.45, 3.92, 39.77], [-0.44, 5.94, 39.76], [1.83, 6.07, 38.75], [-2.7, 5.81, 38.75], [-2.64, 8.3, 37.98], [1.76, 3.58, 37.98], [-0.52, 7.24, 37.54], [-0.36, 4.64, 37.54], [-4.37, 6.64, 36.93], [-4.59, 9.28, 36.93], [-2.27, 5.59, 36.39], [1.39, 6.29, 36.39], [1.27, 3.82, 35.54], [-2.14, 8.06, 35.54], [-0.44, 5.94, 34.83], [-1.45, 3.92, 34.83], [-4.48, 7.96, 34.83], [-5.49, 5.94, 34.82], [-3.15, 6.04, 34.11], [2.28, 5.84, 34.11], [0.4, 4.26, 33.23], [-1.28, 7.62, 33.23], [-5.58, 7.25, 32.71], [-3.37, 8.67, 32.71], [0.65, 6.63, 32.16], [-1.53, 5.25, 32.16], [2.77, 5.61, 31.63], [-3.64, 6.27, 31.64], [-1.74, 7.85, 30.79], [0.87, 4.04, 30.79], [-5.51, 5.94, 30.08], [-4.47, 7.95, 30.07], [-1.44, 3.92, 30.09], [-0.45, 5.95, 29.97], [1.87, 6.08, 29.3], [-2.78, 5.78, 29.28], [-2.59, 8.17, 28.42], [1.76, 3.65, 28.43], [-0.38, 7.32, 27.92], [-0.41, 4.58, 27.93], [-4.39, 6.56, 27.55], [-4.58, 9.28, 27.7]], "largest_force_eV_per_A": 0.06}, "notes_on_the_results": {"warnings": ["The Fermi level has reached r²SCAN's own conduction band, whose carriers hold it back, so the barriers are less sure. The edges are read just behind the relaxed atoms.", "A negative barrier's size isn't reliable, since the edges were corrected after the charge had settled, and the k-mesh misses the band's extremum. It means that there is little or no barrier, and that the other is about the gap."]}, "run_times": ["structure search with the learned potential PET-MAD and D3 (186 atoms): 411 s on 16 vCPUs (AMD EPYC).", "r²SCAN+rVV10 potentials and edges of a bulk crystal in our DFT code (6 atoms): 9 s on 16 vCPUs (Intel Xeon).", "HSE06 band edges of a bulk crystal in our DFT code (6 atoms): 19 s on 16 vCPUs (Intel Xeon).", "r²SCAN+rVV10 relaxation of a slab in our DFT code, 7 runs (90 to 186 atoms): 79 to 975 s each on 16 vCPUs (AMD EPYC, Intel Xeon).", "r²SCAN+rVV10 single point of a slab in our DFT code, 3 runs (186 atoms): 269 to 337 s each on 60 vCPUs (AMD EPYC, Intel Xeon).", "r²SCAN+rVV10 single point of a slab in our DFT code, 4 runs (90 to 96 atoms): 81 to 132 s each on 16 vCPUs (AMD EPYC, Intel Xeon)."]}